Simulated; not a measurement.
{"material": "I-4 Cu₂ZnSnSe₄(100) on F-43m AlAs(100)", "family": "junctions of semiconductors and insulators", "design": {"substrate": "AlAs", "film": "Cu2ZnSnSe4", "fit": 1}, "method": "One abrupt interface between two stoichiometric slabs in vacuum, at 0 K, with the film strained to the substrate. Indices are on the axes of each space group's standard setting. Each crystal was relaxed beforehand in r²SCAN+rVV10 in VASP. The learned potential PET-MAD ranked its faces and endings, and with D3 chose the arrangement, and but for magnetic metals and some other magnets set the film's thinning and inner displacements and each slab's far face, which DFT holds as they are. r²SCAN+rVV10 in our DFT code (PAW, 480 eV, dipole correction) relaxed up to 6 Å on each side of the interface, and the same atoms of each slab alone, for up to three pairs of endings. The values are those of the pair with the highest work of separation less the cost of its two cuts, which is the potential's less what the bare slabs gain in DFT. Band edges are those of the unstrained bulk crystals in HSE06, plus any spin–orbit shift from r²SCAN in VASP, lined up by the atoms' potentials in each slab's middle, and followed to the interface along any field there.", "check_against_measurements": {"summary": "The valence offsets were compared with published measurements on 103 pairs, whatever face was measured, and the conduction offsets on 40, many of them derived from measured gaps. They were 0.91 and 0.93 eV off (root mean square). Half of the valence offsets were within 0.38 eV, but 19 missed by over 1 eV, and the worst by 3.9 eV. Sorted afterwards, those with a face that is said to be made neutral by a partly filled plane, or with a warning of a field, did no better than predicting no change, and those with a gap of over 6 eV were about 1.2 eV off. The work and the dipole are unchecked. About a fifth of the library was added after this comparison: most of its magnets, ordered alloys and semimetals, every crystal of over 24 atoms, and those with Pr, Nd or a noble gas.", "properties": {"valence offset": {"bar": "missed, with a mean error in a change of 0.92 eV, against a bar of 0.35 and 1.76 for predicting no change", "least_change_taken_as_resolved": "0.95 eV"}, "conduction offset": {"bar": "missed, with a mean error in a change of 0.70 eV, against a bar of 0.35 and 1.42 for predicting no change", "least_change_taken_as_resolved": "0.95 eV"}}}, "warnings": ["Nothing tests how far the two crystals would react in time, or whether this interface could be grown. Other faces, endings or oxygen contents can give very different values."], "caution": "Some of these results are doubtful; see the notes after them.", "substrate": {"formula": "AlAs", "space_group": "F-43m", "lattice_lengths_A": [5.667, 5.667, 5.667], "face": "(100)", "cells_in_the_ending": 2, "outer_planes_before_relaxing": "As, Al₂ at 1.4 Å, As₂ at 2.8 Å", "on_the_relaxed_bare_face": "each element's outermost atom lies at a depth of 0.0 Å for As and 1.8 Å for Al", "hse06_gap_eV": 1.98, "r2scan_rvv10_gap_without_spin_orbit_coupling_eV": 1.76, "spin_orbit_coupling_included": true, "bare_ionisation_energy_eV": 6.66, "bare_electron_affinity_eV": 4.68}, "film": {"formula": "Cu2ZnSnSe4", "space_group": "I-4", "lattice_lengths_A": [5.678, 5.678, 11.33], "face": "(100)", "cells_in_the_ending": 1, "outer_planes_before_relaxing": "Se₂, Cu₂ZnSn at 1.5 Å, Se₄ at 2.9 Å (the cut goes through a plane of Se₄, and leaves it partly filled, with Se₂)", "on_the_relaxed_bare_face": "each element's outermost atom lies at a depth of 0.0 Å for Se, 1.4 Å for Sn, 1.8 Å for Cu and 1.9 Å for Zn", "note": "The lattice lengths are the unstrained crystal's, and the bare levels the strained film's.", "hse06_gap_eV": 0.76, "r2scan_rvv10_gap_without_spin_orbit_coupling_eV": 0.08, "spin_orbit_coupling_included": true, "bare_ionisation_energy_eV": 5.99, "bare_electron_affinity_eV": 5.23}, "fit": "1 cell of Cu₂ZnSnSe₄(100) on 4 of AlAs(100), with [010] along [001], in 64.2 Å² and 120 atoms; the film is strained by +0.0% and −0.2% in the plane and +0.2% along its normal", "values": {"valence_offset_eV": 0.53, "conduction_offset_eV": -0.69, "work_of_separation_J_per_m2": 2.42, "shortest_distance_across_A": 2.35, "interface_dipole_eV": -0.14, "alignment": "straddling (type I), with the lower conduction edge in Cu₂ZnSnSe₄ and the higher valence edge in Cu₂ZnSnSe₄"}, "standard_errors": {"work_of_separation_J_per_m2": 0.01, "interface_dipole_eV": 0.36}, "definitions": {"valence_offset_eV": "The film's valence edge less the substrate's.", "conduction_offset_eV": "The film's conduction edge less the substrate's.", "work_of_separation_J_per_m2": "The energy to part the interface into two relaxed slabs, with the film still strained.", "shortest_distance_across_A": "The shortest distance between an atom of the substrate and one of the film.", "interface_dipole_eV": "How far joining raises the film's levels against the substrate's, from where a common vacuum level puts them.", "standard_errors": "Rough allowances for tied endings, a field in a slab, charge in r²SCAN's bands or a semimetal's gap on the k-mesh. They aren't statistical, and leave out the method's own error."}, "search": ["the learned potential PET-MAD, with D3's dispersion, relaxed 64 placings of 4 pairs of endings, and has a work of separation of 2.33 J/m² for this one", "AlAs(100) is made neutral by a partly filled outer plane, and ends, before relaxing and in 2 cells of its face, in As, Al₂ at 1.4 Å, As₂ at 2.8 Å", "Cu₂ZnSnSe₄ ends, before relaxing and in one cell of its face, in Se₂, Cu₂ZnSn at 1.5 Å, Se₄ at 2.9 Å (the cut goes through a plane of Se₄, and leaves it partly filled, with Se₂)"], "other_endings": ["in the same DFT with Cu₂ZnSnSe₄ ending in another arrangement of the same planes, which ranks 0.01 J/m² behind: valence offset +0.53 eV, conduction offset −0.69 eV, dipole −0.85 eV and work of separation 2.44 J/m², with a bare ionisation energy of 5.28 eV for Cu₂ZnSnSe₄ and Cu–As nearest across (its joined cell's furthest atom, of Se, moved 4.11 Å; less sure, for states deep in a bare slab's gap and a rearranged joined cell)", "in the same DFT with AlAs ending in Al, As₂ at 1.4 Å, Al₂ at 2.8 Å and Cu₂ZnSnSe₄ ending in another arrangement of the same planes, which ranks 1.35 J/m² behind: valence offset −0.28 eV, conduction offset −1.49 eV, dipole −0.73 eV and work of separation 0.79 J/m², with a bare ionisation energy of 5.73 eV for AlAs, a bare ionisation energy of 5.28 eV for Cu₂ZnSnSe₄ and Se–Al nearest across (its joined cell's furthest atom, of Cu, moved 1.23 Å; less sure, for a rearranged joined cell and a rearranged bare slab)", "another pair of endings ties with the first, in this ranking or in the potential's alone, so its values could have come first"], "bonding": "shortest distance across 2.35 Å (Cu–As, the film's atom first); contacts within 1.17 times their covalent radii and 0.7 Å of both atoms' shortest: Cu–As 3.1 per nm² at 2.35 Å, Zn–As 1.6 per nm² at 2.36 Å, Se–Al 6.2 per nm² at 2.42–2.54 Å, Sn–As 1.6 per nm² at 2.56 Å", "structure": {"cell_A": [[4.007, 4.007, 0.0], [-8.015, 8.015, 0.0], [0.0, 0.0, 57.6]], "symbols": "As Al Al As As Al Al As As Al Al As As Al Al As As Al Al As As Al Al As As Al Al As As Al Al As As Al Al As As Al Al As As Al Al As As Al Al As As Al Al As As Al Al As Se Se Cu Cu Zn Sn Se Se Se Se Cu Cu Zn Sn Se Se Se Se Cu Cu Zn Sn Se Se Se Se Cu Cu Zn Sn Se Se Se Se Cu Cu Zn Sn Se Se Se Se Cu Cu Zn Sn Se Se Se Se Cu Cu Zn Sn Se Se Se Se Cu Cu Zn Sn Se Se", "substrate_atoms": 56, "positions_from_the_learned_potential_A": [[-2.0, 3.98, 7.23], [-3.48, 4.01, 9.02], [-0.53, 4.01, 9.03], [-0.0, 6.01, 10.34], [0.0, 2.0, 10.34], [-2.0, 6.03, 11.77], [2.0, 5.99, 11.77], [-2.0, 4.01, 13.18], [2.0, 4.01, 13.18], [-0.0, 0.0, 14.6], [0.0, 4.01, 14.6], [-0.0, 6.01, 16.01], [0.0, 2.0, 16.01], [-2.0, 6.01, 17.43], [-2.0, 2.0, 17.43], [-2.0, 4.01, 18.85], [2.0, 4.01, 18.85], [-0.0, 0.0, 20.26], [0.0, 4.01, 20.26], [0.0, 6.01, 21.68], [0.0, 2.01, 21.68], [-6.01, 10.02, 23.09], [2.01, 6.0, 23.08], [-1.98, 4.01, 24.5], [2.02, 4.01, 24.51], [-0.0, 0.05, 25.95], [0.02, 3.87, 25.9], [0.11, 1.99, 27.37], [-6.01, 7.99, 7.23], [-7.49, 8.01, 9.02], [-4.53, 8.02, 9.03], [-4.01, 10.02, 10.34], [-4.0, 6.01, 10.34], [2.0, 2.03, 11.77], [-2.0, 9.99, 11.77], [-6.01, 8.01, 13.18], [-2.0, 8.01, 13.18], [-4.01, 4.01, 14.6], [-4.01, 8.01, 14.6], [-4.01, 10.02, 16.01], [-4.01, 6.01, 16.01], [-6.01, 10.02, 17.43], [-6.01, 6.01, 17.43], [-6.01, 8.01, 18.85], [-2.0, 8.01, 18.85], [-4.01, 4.01, 20.26], [-4.01, 8.01, 20.26], [-4.01, 10.02, 21.68], [-4.01, 6.01, 21.68], [-2.01, 6.01, 23.07], [-6.01, 6.03, 23.08], [-6.02, 8.02, 24.51], [-2.01, 8.01, 24.5], [-4.0, 4.06, 25.85], [-4.02, 8.07, 25.9], [-4.23, 6.03, 27.29], [-3.8, 10.03, 50.3], [-0.21, 2.07, 50.37], [0.3, 3.35, 48.59], [-3.98, 3.98, 47.68], [-4.3, 8.68, 48.52], [-0.02, 0.1, 48.91], [-1.76, 3.94, 47.38], [-2.18, 8.04, 47.33], [2.02, 3.96, 47.17], [-6.05, 7.97, 47.14], [-1.97, 9.93, 45.84], [-6.0, 9.98, 45.82], [-1.99, 1.99, 45.84], [-1.99, 5.98, 45.79], [-3.99, 9.94, 44.49], [0.04, 2.11, 44.44], [-4.11, 5.98, 44.34], [0.1, 6.01, 44.29], [0.01, 4.01, 42.97], [-3.99, 4.01, 42.96], [-3.99, 8.01, 42.97], [-8.0, 8.01, 42.96], [-1.98, 3.93, 41.64], [-1.97, 8.12, 41.6], [1.9, 3.97, 41.49], [-5.91, 8.01, 41.45], [-6.0, 6.01, 40.13], [-6.0, 10.02, 40.12], [-1.99, 2.0, 40.13], [-1.99, 6.01, 40.12], [-3.99, 9.94, 38.8], [0.04, 2.11, 38.75], [-4.11, 5.98, 38.65], [0.1, 6.01, 38.6], [0.01, 4.01, 37.28], [-3.99, 4.01, 37.27], [-3.99, 8.01, 37.28], [-8.0, 8.01, 37.27], [-1.98, 3.93, 35.95], [-1.97, 8.12, 35.91], [1.9, 3.97, 35.81], [-5.91, 8.01, 35.76], [-6.0, 6.01, 34.44], [-6.0, 10.02, 34.43], [-1.99, 2.0, 34.44], [-1.99, 6.01, 34.43], [-3.99, 9.94, 33.11], [0.04, 2.11, 33.06], [-4.11, 5.98, 32.97], [0.1, 6.0, 32.92], [0.03, 4.0, 31.59], [-3.99, 4.0, 31.6], [-4.01, 8.01, 31.6], [-8.01, 8.02, 31.59], [-1.99, 3.93, 30.28], [-1.97, 8.1, 30.24], [1.91, 3.96, 30.11], [-5.93, 8.01, 30.07], [-2.06, 10.0, 28.76], [-5.97, 10.01, 28.72], [-1.8, 1.99, 28.76], [-2.15, 5.99, 28.77], [-3.99, 10.03, 27.32], [0.09, 6.0, 27.3]], "relaxed_positions_A": [[-2.0, 3.98, 7.23], [-3.48, 4.01, 9.02], [-0.53, 4.01, 9.03], [0.0, 6.01, 10.34], [0.0, 2.0, 10.34], [-2.0, 6.03, 11.77], [2.0, 5.99, 11.77], [-2.0, 4.01, 13.18], [2.0, 4.01, 13.18], [0.0, 0.0, 14.6], [0.0, 4.01, 14.6], [0.0, 6.01, 16.01], [0.0, 2.0, 16.01], [-2.0, 6.01, 17.43], [-2.0, 2.0, 17.43], [-2.0, 4.01, 18.85], [2.0, 4.01, 18.85], [0.0, 0.0, 20.26], [0.0, 4.01, 20.26], [0.0, 6.01, 21.68], [0.0, 2.0, 21.67], [-6.01, 10.02, 23.1], [2.01, 6.0, 23.09], [-1.99, 4.01, 24.5], [2.02, 4.01, 24.51], [0.0, 0.03, 25.96], [0.02, 3.88, 25.9], [0.09, 1.99, 27.37], [-6.01, 7.99, 7.23], [-7.49, 8.01, 9.02], [-4.53, 8.02, 9.03], [-4.01, 10.02, 10.34], [-4.0, 6.01, 10.34], [2.0, 2.03, 11.77], [-2.0, 9.99, 11.77], [-6.01, 8.01, 13.18], [-2.0, 8.01, 13.18], [-4.01, 4.01, 14.6], [-4.01, 8.01, 14.6], [-4.01, 10.02, 16.01], [-4.01, 6.01, 16.01], [-6.01, 10.02, 17.43], [-6.01, 6.01, 17.43], [-6.01, 8.01, 18.85], [-2.0, 8.01, 18.85], [-4.01, 4.01, 20.26], [-4.01, 8.01, 20.26], [-4.01, 10.02, 21.68], [-4.01, 6.01, 21.67], [-2.01, 6.01, 23.08], [-6.0, 6.02, 23.09], [-6.02, 8.01, 24.51], [-2.01, 8.01, 24.5], [-4.0, 4.06, 25.87], [-4.01, 8.07, 25.92], [-4.23, 6.03, 27.29], [-3.81, 10.03, 50.3], [-0.22, 2.07, 50.38], [0.3, 3.35, 48.59], [-3.98, 3.99, 47.69], [-4.3, 8.68, 48.53], [-0.02, 0.1, 48.91], [-1.77, 3.94, 47.38], [-2.18, 8.05, 47.33], [2.02, 3.97, 47.18], [-6.05, 7.97, 47.15], [-1.98, 9.94, 45.85], [-6.0, 9.98, 45.83], [-1.99, 2.0, 45.84], [-2.0, 5.98, 45.79], [-3.99, 9.94, 44.49], [0.03, 2.11, 44.45], [-4.11, 5.98, 44.34], [0.1, 6.01, 44.3], [0.01, 4.01, 42.98], [-4.0, 4.01, 42.97], [-3.99, 8.01, 42.98], [-8.0, 8.01, 42.97], [-1.98, 3.93, 41.65], [-1.97, 8.12, 41.6], [1.9, 3.98, 41.5], [-5.91, 8.01, 41.45], [-6.0, 6.01, 40.13], [-6.0, 10.02, 40.12], [-1.99, 2.0, 40.13], [-1.99, 6.01, 40.12], [-3.99, 9.94, 38.8], [0.03, 2.11, 38.76], [-4.11, 5.98, 38.66], [0.1, 6.01, 38.61], [0.01, 4.01, 37.29], [-4.0, 4.01, 37.28], [-3.99, 8.01, 37.29], [-8.0, 8.01, 37.28], [-1.98, 3.93, 35.96], [-1.97, 8.12, 35.91], [1.9, 3.98, 35.81], [-5.91, 8.01, 35.77], [-6.0, 6.01, 34.45], [-6.0, 10.02, 34.44], [-1.99, 2.0, 34.45], [-1.99, 6.01, 34.44], [-3.99, 9.94, 33.12], [0.03, 2.11, 33.07], [-4.11, 5.98, 32.97], [0.09, 6.0, 32.92], [0.03, 4.01, 31.6], [-4.0, 4.0, 31.61], [-4.02, 8.01, 31.61], [-8.01, 8.02, 31.6], [-1.99, 3.92, 30.3], [-1.97, 8.1, 30.24], [1.91, 3.96, 30.11], [-5.93, 8.01, 30.08], [-2.05, 10.0, 28.76], [-6.0, 10.01, 28.71], [-1.8, 1.99, 28.78], [-2.16, 5.99, 28.79], [-4.0, 10.03, 27.34], [0.09, 6.0, 27.29]], "largest_force_eV_per_A": 0.017}, "notes_on_the_results": {"known_limit": "Our DFT code often warns that a k-mesh, which is shifted off Γ, lacks the crystal's symmetry. For 107 bulk crystals with that warning, the HSE06 gaps were within 0.1 eV of VASP's. Its effect on the slabs is untested. ", "warnings": ["Alone, the slab of AlAs has states deep in its gap, as a face that isn't fully reconstructed does. Its bare levels, the dipole and the work may therefore be far from a real surface's, and so may the line-up where the crystals hardly bond.", "Cu₂ZnSnSe₄'s bare levels, and so the dipole, are those of its partly filled plane, and may be far from a real surface's. So may the line-up, where the crystals hardly bond.", "r²SCAN all but closes Cu₂ZnSnSe₄'s gap, so its edges are less sure.", "The joined cell has rearranged, moving an atom of Se in Cu₂ZnSnSe₄ by 4.1 Å, and another search could end elsewhere."]}, "run_times": ["structure search with the learned potential PET-MAD and D3 (120 atoms): 327 s on 16 vCPUs (AMD EPYC).", "r²SCAN+rVV10 potentials and edges of a bulk crystal in our DFT code, 2 runs (2 to 8 atoms): 4 to 9 s each on 16 vCPUs (AMD EPYC).", "HSE06 band edges of a bulk crystal in our DFT code, 2 runs (2 to 8 atoms): 6 to 23 s each on 16 vCPUs (AMD EPYC, Intel Xeon).", "r²SCAN+rVV10 relaxation of a slab in our DFT code, 7 runs (56 to 120 atoms): 51 to 482 s each on 16 vCPUs (AMD EPYC, Intel Xeon).", "r²SCAN+rVV10 single point of a slab in our DFT code, 7 runs (56 to 120 atoms): 21 to 226 s each on 16 vCPUs (AMD EPYC, Intel Xeon)."]}